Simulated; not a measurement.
{"series": "Local modes of v_Ge–H_i(-3) across hosts", "what_changes": "the host", "about": "These values are gathered from the members' own records, and the series may have further members that aren't given here. A pair of members is compared in the methods that have both. The methods disagree on it if two put it in opposite orders, each by more than any stated margin, and it's otherwise too close to tell if one is within that margin. Signs are counted likewise. A percentage is null where the mean size is within the margin. Agreement between methods doesn't show that they're right.", "quantities": [{"quantity": "the harmonic wavenumber of the highest local vibrational mode of the defect's light atoms and their neighbours, in cm⁻¹", "methods_and_checks": ["Plane-wave PAW DFT in VASP, by finite displacements, in cells of 64 to 224 sites. Each method relaxes the defect itself, on one fixed lattice. A mode counts as local only outside the host's phonon bands, so a defect with none may still vibrate faster than one whose mode lies in a gap between them. Another method's value is for the mode that is highest in r²SCAN, though it may not be that method's own highest. It's r²SCAN's value times their ratio, which may be from a smaller cell or fewer k-points. A small v is a vacancy. For modes of H, r²SCAN passed a check against 43 measured lines, mostly stretches, in Si, Ge, III–V and II–VI compounds and oxides. Taking the anharmonic fundamental where one is given, it was 3.3% off on average and 12% at worst, and its changes between defects in one host were 15% off, with the right sign in all 61 that were over 3%. Ten of those stretches have only a harmonic value, which was 5% too high on average. With the same anharmonic shifts, HSE06 was about 4% off (mostly too high), PBEsol 6% (mostly too low) and RPBE 3%."], "members": [{"member": "germanium", "note": "In r²SCAN it lies 579% above the host's phonon bands. The light atom with the largest share is H (99%), which is nearest to Ge at 1.54 Å.", "r²SCAN": 2017.0, "HSE06": 2076.0, "PBEsol": 1868.0, "RPBE": 1945.0}, {"member": "quartz-type GeO₂", "note": "In r²SCAN it lies 127% above the host's phonon bands. The light atom with the largest share is H (91%), which is nearest to O at 1.05 Å.", "r²SCAN": 2237.0, "HSE06": 2300.0, "PBEsol": 1502.0, "RPBE": 2086.0}, {"member": "rutile GeO₂", "note": "In r²SCAN it lies 290% above the host's phonon bands. The light atom with the largest share is H (94%), which is nearest to O at 0.99 Å.", "r²SCAN": 3371.0, "HSE06": 3465.0, "PBEsol": 3158.0, "RPBE": 3280.0}], "agreement": {"margin": 10.0, "all methods": {"on_each_member's_sign": {"agree": 3, "disagree": 0}, "on_each_pair's_order": {"agree": 2, "disagree": 1}}, "HSE06 against r²SCAN": {"on_each_member's_sign": {"agree": 3, "disagree": 0}, "on_each_pair's_order": {"agree": 3, "disagree": 0}, "mean_difference": 72.0, "mean_absolute_difference_as_percent_of_the_mean_size": 2.8, "mean_absolute_difference_in_changes_between_members_as_percent_of_their_mean_size": 2.6}, "PBEsol against r²SCAN": {"on_each_member's_sign": {"agree": 3, "disagree": 0}, "on_each_pair's_order": {"agree": 2, "disagree": 1}, "mean_difference": -366.0, "mean_absolute_difference_as_percent_of_the_mean_size": 14.4, "mean_absolute_difference_in_changes_between_members_as_percent_of_their_mean_size": 43.3}, "RPBE against r²SCAN": {"on_each_member's_sign": {"agree": 3, "disagree": 0}, "on_each_pair's_order": {"agree": 3, "disagree": 0}, "mean_difference": -105.0, "mean_absolute_difference_as_percent_of_the_mean_size": 4.1, "mean_absolute_difference_in_changes_between_members_as_percent_of_their_mean_size": 5.8}}}]}